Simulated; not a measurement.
{"reaction": "WOF4 + TiCl4 → WOClF3 + TiCl3F", "what": "Exchange of ligands in the gas: F on W changes places with Cl on the Ti of TiCl4.", "about": "One reaction of two uncharged molecules in the gas. The first is a precursor for atomic layer or chemical vapour deposition, a fragment of one or the product of its earlier exchanges, and the other a co-reactant, etchant, by-product or radical that it may meet. Such reactions run where doses overlap, and are only analogues of those on a surface. The reaction was listed by rule, so the same pair may react faster in another way, and its molecules may never have been made. Each is taken as a monomer, though some, such as BH3 and many of Al's, dimerise. Formulas show which atoms are joined, and no multiple bonds.", "method": {"program": "PySCF 2.15.1, in Gaussian basis sets with density fitting. Elements beyond Kr have scalar-relativistic core potentials, and lighter ones no relativity.", "search": "The learned potential OrbMol-v2 searched each molecule's shapes, conformers and spins. It sought the path from random guesses with the bonds half made, and by drawing the free molecules together, and followed each saddle down on both sides. Isomers of one complex are taken to interconvert freely.", "structures": "The lowest few forms of each molecule and the lowest path's saddles were relaxed in ωB97X-D3(BJ), in def2-TZVP with def2-SVP on C and H. So were that path's intermediates, and the reactants' complex and the deepest one where the potential binds them by over 34 kJ/mol, in one whole spin. That functional also gave the harmonic vibrations (by finite differences), the dipoles, the Mayer bond orders and the Hirshfeld charges, whose free atoms are spherical, spin-restricted Hartree–Fock ones.", "energies": "Single points on those structures in def2-TZVPD, with no counterpoise correction. ωB97M-V is the main method, and each molecule has the spin that is lowest in it. Open shells are unrestricted, and so is a singlet saddle, pair's complex or molecule with a partly filled d shell, where ωB97X-D3(BJ) finds that lower. Those states were tested for stability only in that functional, from which the others start. The d⁰ molecules of Cr, Ru and Os were tested too, unless a doubt says otherwise, but are taken as open shells only where all four functionals prefer that by 8 kJ/mol or more, since exact exchange favours it. Other singlet molecules are restricted and untested. r²SCAN has no exact exchange, and usually puts barriers too low. Spin–orbit coupling is left out, but for the levels of free O, OH and halogen atoms, which are from separate first-order PBE0 runs in our DFT code.", "CCSD(T)": "On restricted Hartree–Fock orbitals with a frozen core, in def2-TZVPP, plus MP2's change on going to def2-QZVPP. It isn't extrapolated to a complete basis. Transition metals' outer s and p shells, and the d shells of Ga to Br and In to I, are correlated in these valence bases with no counterpoise correction, which overbinds their saddles and complexes (by up to 26 kJ/mol, or 39%, in a few tests in MP2).", "thermal_terms": "Ideal gases at 1 bar, of rigid rotors with unscaled harmonic vibrations, each in one conformer. The entropy of modes under about 100 cm⁻¹ is damped by Grimme's formula. All the methods share these terms."}, "known_errors": ["Against measurements on small molecules, ωB97M-V missed three of our five marks. Its reaction enthalpies are off by 7 kJ/mol on average (8%) in 27 cases with no transition metal, which passed, and by 20 (24%) in 14 with one, which missed. Its 16 rates of abstraction are off threefold on average, which passed. Its 12 other rates are off twentyfold, and their changes between like cases by 106%, which missed. The worst are its only two of transition metals: Ti(NMe2)4 with NH3 is ten million times too slow, for no known reason, and Fe(CO)4 with H2, which changes spin, 20,000 times too fast. Its 20 activation energies are off by 7 kJ/mol (42%), which missed. In that order CCSD(T), which lacks that Ti case, is off by 6%, 16%, elevenfold, eightfold and 21%. Four more cases have no calculated rate. Nearly all the rates are of silanes and germanes, and none is of Mo, W, Ru, Rh or Ir, nor of an exchange between centres, a silylation, an addition to an oxo or a transfer of O.", "In 47 random cases with a rate, most of them small, a separate search from other random starts gave one over ten times higher in 1 (2%), by 300,000 times, and over ten times lower in 2.", "DFT refines only the potential's lowest saddle for a stage, unless that fails. "], "molecules": {"WOF4": {"spin": "singlet", "reacting_bonds": ["W–F 1.85 Å, order 1.02"], "charges_e": ["W +1.01"], "dipole_D": 0.39, "symmetry_number": 4}, "TiCl4": {"spin": "singlet", "reacting_bonds": ["Ti–Cl 2.16 Å, order 1.20"], "dipole_D": 0.0, "symmetry_number": 12}, "WOClF3": {"spin": "singlet", "reacting_bonds": ["W–Cl 2.27 Å, order 1.13"], "charges_e": ["W +0.92"], "dipole_D": 0.6, "symmetry_number": 1}, "TiCl3F": {"spin": "singlet", "reacting_bonds": ["Ti–F 1.73 Å, order 1.03"], "dipole_D": 0.19, "symmetry_number": 3}}, "reaction_enthalpy_at_298_K_kJ_mol": {"ωB97M-V": 0.1, "PW6B95-D3(BJ)": 1.4, "PBE0-D3(BJ)": 0.2, "r²SCAN-D4": 1.1, "CCSD(T)": 8.3, "range": "8.2 kJ/mol, of values near zero", "signs": "too near zero to tell"}, "of_which_zero_point_kJ_mol": -0.2, "reaction_entropy_at_298_K_J_mol_K": 23.5, "ωB97M-V_reaction_free_energy_at_1_bar_kJ_mol": {"100 °C": -8.7, "200 °C": -11.1, "300 °C": -13.6, "400 °C": -16.1}, "paths": [{"whole_spin": "singlet", "tries": 216, "path": "The lowest found, which DFT didn't confirm whole, so it has no rate. A lower one may exist.", "stages": [{"no_saddle_in_DFT": "On the potential the free reactants can fall together into an intermediate with both the old and the new bonds with no barrier. ωB97X-D3(BJ) single points at 16 places on that approach, from +0 to -50 kJ/mol over those molecules in their lowest spins, rise by 4 kJ/mol, so there may be a barrier of up to about that, but a search from their top found no saddle of this reaction."}, {"no_saddle_in_DFT": "The potential has one between an intermediate with both the old and the new bonds and the products' complex. DFT converged no saddle from it.", "electronic_energy_of_the_potentials_saddle_over_the_free_reactants_kJ_mol": {"ωB97M-V": -22.0, "PW6B95-D3(BJ)": -22.1, "PBE0-D3(BJ)": -15.4, "r²SCAN-D4": -19.3, "range": "6.7 kJ/mol, 34% of their mean size", "signs": "agree"}}], "lowest_complexes_found": [{"what": "the products' complex", "enthalpy_over_the_free_reactants_at_298_K_kJ_mol": {"ωB97M-V": -38.3, "PW6B95-D3(BJ)": -40.2, "PBE0-D3(BJ)": -29.6, "r²SCAN-D4": -36.0, "range": "10.6 kJ/mol, 29% of their mean size", "signs": "agree"}, "entropy_at_298_K_J_mol_K": -154.7, "parting": ["W–F 2.31 Å, order 0.18", "Ti–Cl 3.87 Å, order 0.00"], "forming": ["W–Cl 2.27 Å, order 1.16", "Ti–F 1.85 Å, order 0.64"], "other_bonds_between_the_two": ["F–Ti 2.29 Å, order 0.22"], "charge_on_the_first_reactants_atoms_e": -0.06}, {"what": "an intermediate with both the old and the new bonds", "enthalpy_over_the_free_reactants_at_298_K_kJ_mol": {"ωB97M-V": -27.4, "PW6B95-D3(BJ)": -27.9, "PBE0-D3(BJ)": -20.3, "r²SCAN-D4": -25.0, "range": "7.6 kJ/mol, 30% of their mean size", "signs": "agree"}, "entropy_at_298_K_J_mol_K": -158.0, "parting": ["W–F 1.94 Å, order 0.65", "Ti–Cl 2.30 Å, order 0.84"], "forming": ["W–Cl 2.72 Å, order 0.29", "Ti–F 2.23 Å, order 0.23"], "charge_on_the_first_reactants_atoms_e": -0.02}]}], "run_times": ["search over shapes, conformers and spins, with the learned potential OrbMol-v2, 4 runs (5 to 6 atoms): 16 to 18 s each on 4 vCPUs (AMD EPYC, Intel Xeon).", "ωB97X-D3(BJ) relaxations and vibrations, and single points in four functionals, in PySCF, 4 runs (5 to 6 atoms): 141 to 248 s each on 8 vCPUs (AMD EPYC).", "search for a reaction's path, with the learned potential OrbMol-v2, 2 runs (11 atoms): 186 to 596 s each on 16 vCPUs (AMD EPYC).", "ωB97X-D3(BJ) single points along a path, and a saddle search from its top, in PySCF (11 atoms): 13,597 s on 16 vCPUs (AMD EPYC).", "ωB97X-D3(BJ) saddle search and vibrations, and single points in four functionals, in PySCF (11 atoms): 2,120 s on 16 vCPUs (AMD EPYC).", "ωB97X-D3(BJ) relaxation of a complex, its vibrations, and single points in four functionals, in PySCF, 2 runs (11 atoms): 1,573 to 2,031 s each on 16 vCPUs (AMD EPYC).", "CCSD(T) in a triple-zeta basis, and MP2 in that and a quadruple-zeta one, in PySCF, 4 runs (5 to 6 atoms): 345 to 803 s each on 8 vCPUs (AMD EPYC, Intel Xeon)."]}